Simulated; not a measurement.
{"series": "Adsorption of the compounds MH4 on β-Si₃N₄(0001) with 6.0 NH₂ and 6.0 NH per nm², beyond DFT", "what_changes": "the central atom M", "about": "These values are gathered from the members' own records, and the series may have further members that aren't given here. A pair of members is compared in the methods that have both. The methods disagree on it if two put it in opposite orders, each by more than any stated margin, and it's otherwise too close to tell if one is within that margin. Signs are counted likewise. A percentage is null where the mean size is within the margin. Agreement between methods doesn't show that they're right.", "quantities": [{"quantity": "adsorption energy, in eV", "methods_and_checks": ["Plane-wave PAW DFT, with one adsorbate in a periodic slab's cell. A learned potential proposed the poses, r²SCAN+rVV10 relaxed the best, and the other functionals took its lowest structure, which they relaxed again on metals and left as it was elsewhere, so another form may be lower in them. Each value is for the lowest structure found in which the adsorbate stays whole, counted from the clean slab and the free adsorbate, and is negative for binding. A member that reacted in every start, or in effect in its lowest structure, is missing. Reactions weren't searched for and no barrier was calculated, so a member with no remark on a lower product may be only metastable too. Members can also differ in their cell, as each one's coverage shows, and unlike surfaces in their slab's thickness and in how fully they're ended. The methods beyond DFT are single points on r²SCAN+rVV10's structures. The RPA takes the whole slab and PBEsol's orbitals, and rSE adds renormalised single excitations. A CCSD(T)-corrected value is RPA+rSE's on the slab, or failing that r²SCAN+rVV10's, plus CCSD(T)'s difference from it on a capped cluster."], "members": [{"member": "CH4", "note": "0.7 per nm²; no bond to the surface; in r²SCAN+rVV10 its class is unchecked against measurements; in CCSD(T) its class is unchecked against measurements", "CCSD(T)-corrected": -0.11, "RPA+rSE": -0.12, "RPA": -0.08, "r²SCAN+rVV10": -0.15, "rev-vdW-DF2": -0.12, "RPBE-D3": -0.15, "HSE06-D3": -0.16, "ωB97M-V": -0.15}, {"member": "SiH4", "note": "0.7 per nm²; no bond to the surface; in r²SCAN+rVV10 its class is unchecked against measurements; in CCSD(T) its class is unchecked against measurements", "CCSD(T)-corrected": -0.2, "RPA+rSE": -0.22, "RPA": -0.13, "r²SCAN+rVV10": -0.23, "rev-vdW-DF2": -0.18, "RPBE-D3": -0.23, "HSE06-D3": -0.29, "ωB97M-V": -0.27}], "agreement": {"margin": 0.05, "all methods": {"on_each_member's_sign": {"agree": 2, "disagree": 0}, "on_each_pair's_order": {"agree": 0, "disagree": 0, "too_close_to_tell": 1}}, "RPA+rSE against CCSD(T)-corrected": {"on_each_member's_sign": {"agree": 2, "disagree": 0}, "on_each_pair's_order": {"agree": 1, "disagree": 0}, "mean_difference": -0.015, "mean_absolute_difference_as_percent_of_the_mean_size": 9.7, "mean_absolute_difference_in_changes_between_members_as_percent_of_their_mean_size": 11.1}, "RPA against CCSD(T)-corrected": {"on_each_member's_sign": {"agree": 2, "disagree": 0}, "on_each_pair's_order": {"agree": 0, "disagree": 0, "too_close_to_tell": 1}, "mean_difference": 0.05, "mean_absolute_difference_as_percent_of_the_mean_size": 32.3, "mean_absolute_difference_in_changes_between_members_as_percent_of_their_mean_size": 44.4}, "r²SCAN+rVV10 against CCSD(T)-corrected": {"on_each_member's_sign": {"agree": 2, "disagree": 0}, "on_each_pair's_order": {"agree": 1, "disagree": 0}, "mean_difference": -0.035, "mean_absolute_difference_as_percent_of_the_mean_size": 22.6, "mean_absolute_difference_in_changes_between_members_as_percent_of_their_mean_size": 11.1}, "rev-vdW-DF2 against CCSD(T)-corrected": {"on_each_member's_sign": {"agree": 2, "disagree": 0}, "on_each_pair's_order": {"agree": 1, "disagree": 0}, "mean_difference": 0.005, "mean_absolute_difference_as_percent_of_the_mean_size": 9.7, "mean_absolute_difference_in_changes_between_members_as_percent_of_their_mean_size": 33.3}, "RPBE-D3 against CCSD(T)-corrected": {"on_each_member's_sign": {"agree": 2, "disagree": 0}, "on_each_pair's_order": {"agree": 1, "disagree": 0}, "mean_difference": -0.035, "mean_absolute_difference_as_percent_of_the_mean_size": 22.6, "mean_absolute_difference_in_changes_between_members_as_percent_of_their_mean_size": 11.1}, "HSE06-D3 against CCSD(T)-corrected": {"on_each_member's_sign": {"agree": 2, "disagree": 0}, "on_each_pair's_order": {"agree": 1, "disagree": 0}, "mean_difference": -0.07, "mean_absolute_difference_as_percent_of_the_mean_size": 45.2, "mean_absolute_difference_in_changes_between_members_as_percent_of_their_mean_size": 44.4}, "ωB97M-V against CCSD(T)-corrected": {"on_each_member's_sign": {"agree": 2, "disagree": 0}, "on_each_pair's_order": {"agree": 1, "disagree": 0}, "mean_difference": -0.055, "mean_absolute_difference_as_percent_of_the_mean_size": 35.5, "mean_absolute_difference_in_changes_between_members_as_percent_of_their_mean_size": 33.3}}}]}